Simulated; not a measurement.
{"subject": "Segregation of Ni to the Σ5 (310)[001] symmetric tilt boundary of Al (fcc)", "series": ["Guests at the Σ5 (310)[001] symmetric tilt boundary of Al (fcc), in which the guest changes", "Ni at the grain boundaries of Al (fcc), in which the boundary changes", "Ni at the Σ5 (310)[001] symmetric tilt boundary of fcc metals, in which the host changes"], "method": "Plane-wave PAW r²SCAN, at a cutoff of 480 eV, with no spin–orbit coupling, zero-point energy or entropy. The periodic cell has 176 sites and one guest for every 1.01 nm² of the boundary, 10.2 Å from its images. Its size is fixed, and its second boundary, whose atoms are held, is 14.3 Å away. The learned potential PET-MAD proposed forms at the boundary from 22 starts. r²SCAN relaxed 6 of those forms, mostly the likeliest to be lowest. The perfect crystal, in a cell of 256 sites, was searched likewise. The starts had the guest both on sites and in holes, and an atom that it replaces goes to the perfect crystal. A guest beside a vacancy wasn't tried, and a large one may lie lower there. Relaxations ran to 0.015 eV/Å, looser than the program's default, on 4 k-points with a Gaussian smearing of 0.25 eV. Each energy is a single point on 19 k-points, at a smearing of 0.15 eV, with a search for lower electronic states, extrapolated to no smearing. In those the program solves a few k-points and interpolates to the rest, which isn't its default, and the search's trials take a coarser mesh. The other cells' meshes are about as dense. The other methods are such single points on r²SCAN's lowest structures, scaled to their own volume of Al: PBEsol (360 eV, lengths × 1.0048) and RPBE (360 eV, lengths × 1.0177). Neighbours are an element's atoms up to 1.25 times as far as its nearest. A Bader charge is left out where the program warned that the basins are ill-defined. A segregation energy is a form's energy less that of the guest's lowest form in the perfect crystal, so a negative one means that the boundary binds it. Whether the guest would dissolve or precipitate isn't tested.", "known_errors": "In our tests on 14 cases in metals, twice the area moved the lowest segregation energy by 0.04 eV on average (6% of the mean size, and at most 0.20 eV), and the change in the work of separation by 0.05 eV on average (5% of the mean size, and at most 0.39 eV). Harder searches on other potentials found a form over 0.05 eV lower, in the bulk or at the boundary, in none of 40 random cases, and on the faces in 1 of 40.", "lab_check": "This sort missed its lab check, of segregation energies in metals. Differences between guests' enthalpies in one metal were off by 0.43 eV, or 139% of their measured size. The median of three of our higher-energy boundaries stood for a polycrystal. Ours is the lowest site's energy at 0 K, while a measurement is made hot, and averages over many sites.", "clean_boundary": {"method": "r²SCAN", "crystal": "fcc", "sigma": 5, "disorientation_deg": 36.87, "energy_J_m2": 0.631, "excess_volume_A": 0.43, "work_of_separation_J_m2": 1.7, "roomiest_hole_radius_A": 2.3, "roomiest_hole_radius_in_the_bulk_A": 2.0, "repeat_in_coincidence_cells": 1, "found_by": "A search of 11,416 trials on interatomic potentials, ranked by the learned PET-MAD, varied the grains' slide, the boundary's number of atoms and its repeat, at the crystal's composition. r²SCAN relaxed the lowest candidates, and this is the lowest of those that ended soundly, or the simplest that ties with it."}, "doubts": ["Some of these results are doubtful; see the notes after them."], "in_the_perfect_crystal": [{"form": "in place of Al", "r²SCAN": {"site_without_the_guest": {"neighbours": "12 Al at a mean 2.82 Å", "Voronoi_volume_A3": 15.9}, "guest_to_neighbours_A": {"Al": [2.74, 2.74, 2.74, 2.74, 2.75, 2.75, 2.75, 2.75, 2.75, 2.76, 2.76, 2.76]}, "guest_Voronoi_volume_A3": 14.7, "largest_move_of_the_host_A": 0.08, "guest_Bader_charge_e": -1.09}}, {"form": "interstitial", "r²SCAN": {"nearest_site_of_the_clean_cell_A": 1.98, "guest_to_neighbours_A": {"Al": [2.25, 2.25, 2.26, 2.26, 2.26, 2.26]}, "guest_Voronoi_volume_A3": 11.4, "largest_move_of_the_host_A": 0.27, "guest_Bader_charge_e": -3.63, "above_the_lowest_eV": 1.17}}], "at_the_boundary": [{"form": "interstitial, on the plane", "such_places_per_nm2": 3.96, "r²SCAN": {"nearest_site_of_the_clean_cell_A": 2.22, "guest_to_neighbours_A": {"Al": [2.38, 2.39, 2.48, 2.48, 2.48, 2.48, 2.49, 2.61, 2.61]}, "guest_Voronoi_volume_A3": 12.2, "largest_move_of_the_host_A": 0.18, "guest_Bader_charge_e": -3.89, "segregation_energy_eV": -0.93}}, {"form": "interstitial, 1.4 Å from the plane", "such_places_per_nm2": 7.93, "r²SCAN": {"nearest_site_of_the_clean_cell_A": 1.49, "guest_to_neighbours_A": {"Al": [2.29, 2.41, 2.41, 2.41, 2.41, 2.64, 2.64, 2.66, 2.67]}, "guest_Voronoi_volume_A3": 12.2, "largest_move_of_the_host_A": 0.81, "segregation_energy_eV": -0.55}}, {"form": "in place of Al, on the plane", "such_places_per_nm2": 3.96, "r²SCAN": {"site_without_the_guest": {"neighbours": "10 Al at a mean 2.77 Å", "Voronoi_volume_A3": 16.3}, "guest_to_neighbours_A": {"Al": [2.57, 2.57, 2.57, 2.58, 2.62, 2.62, 2.63, 2.64, 2.71, 2.71]}, "guest_Voronoi_volume_A3": 13.7, "largest_move_of_the_host_A": 0.25, "segregation_energy_eV": -0.53}}, {"form": "in place of Al, 1.3 Å from the plane", "such_places_per_nm2": 7.93, "r²SCAN": {"site_without_the_guest": {"neighbours": "10 Al at a mean 2.79 Å", "Voronoi_volume_A3": 16.9}, "guest_to_neighbours_A": {"Al": [2.48, 2.53, 2.59, 2.59, 2.6, 2.68, 2.68, 2.69, 2.79, 2.8]}, "guest_Voronoi_volume_A3": 14.2, "largest_move_of_the_host_A": 0.34, "guest_Bader_charge_e": -1.99, "segregation_energy_eV": -0.39}}, {"form": "interstitial, on the plane", "such_places_per_nm2": 3.96, "r²SCAN": {"nearest_site_of_the_clean_cell_A": 1.98, "guest_to_neighbours_A": {"Al": [2.31, 2.31, 2.32, 2.32, 2.33, 2.44, 2.45]}, "guest_Voronoi_volume_A3": 11.8, "largest_move_of_the_host_A": 0.35, "guest_Bader_charge_e": -3.84, "segregation_energy_eV": -0.38}}, {"form": "in place of Al, 1.8 Å from the plane", "such_places_per_nm2": 7.93, "r²SCAN": {"site_without_the_guest": {"neighbours": "11 Al at a mean 2.84 Å", "Voronoi_volume_A3": 17.2}, "guest_off_that_site_A": 0.42, "guest_to_neighbours_A": {"Al": [2.54, 2.54, 2.55, 2.59, 2.62, 2.62, 2.67, 2.67, 2.73, 2.74]}, "guest_Voronoi_volume_A3": 14.1, "largest_move_of_the_host_A": 0.48, "segregation_energy_eV": -0.16}}], "lowest_form": {"segregation_energy_eV": {"r²SCAN": -0.93, "PBEsol": -0.97, "RPBE": -0.81}, "agreement": "The methods agree on the sign. In r²SCAN, PBEsol and RPBE the boundary binds the guest. They span 0.16 eV, or 16% of the largest."}, "cohesion": {"method": "The cell is parted at the weakest cut that was found for the clean boundary (others may be as weak) by 13 Å of vacuum, with a dipole correction, and relaxed. The change in the work of separation is the guest's energy on the faces less that in its lowest form at the boundary (Rice and Wang's measure), so a positive one strengthens it and a negative one embrittles it. This is ideal brittle parting, with no plasticity, and it matters only as far as the guest gathers there. r²SCAN relaxed 5 of the potential's forms on the faces.", "lab_check": "This sort passed its lab check, of the sign of a guest's effect on cohesion in metals. Most of those measurements are loose, and the size of the change is unchecked.", "with_the_guest_in_its_lowest_form_on_or_just_under_either_face": {"form": "in place of Al, 1.2 Å beneath the outermost plane of a face, though open to the vacuum", "r²SCAN": {"site_without_the_guest": {"neighbours": "8 Al at a mean 2.82 Å"}, "guest_off_that_site_A": 0.72, "guest_to_neighbours_A": {"Al": [2.42, 2.45, 2.49, 2.49, 2.49, 2.49, 2.56, 2.56]}, "largest_move_of_the_host_A": 0.45, "guest_Bader_charge_e": -3.38, "change_in_work_function_eV": -0.01, "segregation_energy_eV": -0.16}, "change_in_work_of_separation_eV_per_guest": {"r²SCAN": 0.77, "PBEsol": 0.74, "RPBE": 0.66}, "at_this_coverage": {"r²SCAN": {"J_m2": 0.12, "percent_of_the_clean_work": 7.2}}, "agreement": "The methods agree on the sign. In r²SCAN, PBEsol and RPBE it raises the work of separation of the boundary. They span 0.11 eV, or 14% of the largest."}, "with_the_guest_left_where_that_cut_finds_it": {"form": "added, 0.5 Å beneath the outermost plane of a face, though open to the vacuum", "r²SCAN": {"guest_to_neighbours_A": {"Al": [2.3, 2.36, 2.37, 2.4, 2.53, 2.53, 2.62]}, "largest_move_of_the_host_A": 0.47, "change_in_work_function_eV": 0.02, "segregation_energy_eV": -0.12}, "change_in_work_of_separation_eV_per_guest": {"r²SCAN": 0.82, "PBEsol": 0.76, "RPBE": 0.64}, "at_this_coverage": {"r²SCAN": {"J_m2": 0.13, "percent_of_the_clean_work": 7.7}}, "agreement": "The methods agree on the sign. In r²SCAN, PBEsol and RPBE it raises the work of this parting, which isn't the easiest. They span 0.18 eV, or 22% of the largest."}}, "structure": {"about": "The lowest form at the boundary, relaxed in r²SCAN, in Å, from the guest outwards. The boundary is normal to z.", "cell": [[7.989, 6.316, 0.0], [-7.989, 6.316, 0.0], [0.0, 0.0, 28.652]], "atoms": "Ni 0.00 0.00 0.00; Al 0.00 1.35 1.96; Al 0.00 1.32 -1.99; Al 0.00 -2.47 0.10; Al 2.02 -0.63 1.30; Al -2.02 -0.63 1.30; Al 2.00 -0.67 -1.32; Al -2.00 -0.66 -1.32; Al -1.85 1.84 -0.01; Al 1.85 1.84 -0.01; Al 0.00 -1.26 3.07; Al 0.00 -1.28 -3.11; Al 0.00 4.03 0.06; Al 2.00 0.67 3.75; Al -2.01 0.68 3.75; Al 2.00 0.66 -3.77; Al -2.01 0.65 -3.77; Al 2.00 -3.11 2.39; Al -2.00 -3.11 2.39; Al -2.00 -3.12 -2.41; Al 2.00 -3.13 -2.41; Al 1.99 3.20 -2.39; Al 1.99 3.22 2.37; Al -2.00 3.20 -2.39; Al -2.00 3.22 2.36; Al -3.96 1.31 -1.75; Al 3.95 1.31 -1.76; Al 3.95 1.34 1.74; Al -3.96 1.34 1.74; Al -3.98 -2.39 0.02; Al 3.98 -2.39 0.02; Al -1.99 -4.45 -0.01; Al 1.99 -4.45 -0.01; Al 0.00 2.60 4.36; Al 0.00 2.58 -4.37; Al 4.00 -1.24 3.06; Al -4.01 -1.24 3.06; Al 4.00 -1.25 -3.07; Al -4.00 -1.25 -3.07; Al 0.00 -5.00 1.80; Al 0.00 -5.01 -1.82; Al -0.01 0.03 5.60; Al -0.01 0.02 -5.62; Al 1.99 -1.87 4.97; Al -2.01 -1.87 4.97; Al 2.00 -1.88 -4.99; Al -2.01 -1.88 -4.99; Al 0.00 -3.76 4.32; Al 0.00 -3.77 -4.34; Al 0.00 5.07 -3.06; Al 0.00 5.08 3.03; Al -5.97 -0.60 1.29; Al 5.97 -0.60 1.29; Al 5.98 -0.63 -1.30; Al -5.99 -0.63 -1.30; Al 3.98 2.56 4.28; Al 3.98 2.55 -4.30; Al -3.99 2.56 4.28; Al -3.99 2.55 -4.30; Al 1.99 1.94 6.23; Al -2.01 1.94 6.23; Al 2.00 1.92 -6.24; Al -2.01 1.92 -6.24; Al 3.99 0.03 5.59; Al -4.00 0.03 5.59; Al 3.99 0.02 -5.61; Al -4.00 0.02 -5.61; Al 1.99 4.46 4.95; Al -2.00 4.46 4.95; Al 1.99 4.45 -4.97; Al -2.01 4.45 -4.97; Al 5.98 0.69 3.72; Al 5.98 0.67 -3.74; Al -5.99 0.69 3.72; Al -5.99 0.67 -3.73; Al -0.01 -2.49 6.86; Al -0.01 -2.50 -6.88; Al 1.98 -0.59 7.49; Al -2.01 -0.59 7.49; Al 1.99 -0.60 -7.51; Al -2.01 -0.60 -7.51; Al -0.01 3.84 6.86; Al 1.99 -4.38 6.22; Al -2.01 -4.38 6.22; Al -0.01 3.83 -6.88; Al 1.99 -4.40 -6.24; Al -2.01 -4.40 -6.24; Al -0.01 1.31 8.11; Al -0.01 1.30 -8.13; Al 3.99 -2.49 6.84; Al -4.01 -2.49 6.84; Al 3.99 -2.50 -6.86; Al -4.01 -2.50 -6.86; Al -0.01 -6.28 5.58; Al -0.01 -6.30 -5.59; Al 3.98 1.31 8.11; Al -4.01 1.31 8.11; Al 3.98 1.30 -8.13; Al -4.01 1.30 -8.13; Al -0.02 -1.22 9.38; Al -0.02 -1.22 -9.40; Al 1.98 -3.11 8.75; Al -2.01 -3.11 8.75; Al 1.98 -3.12 -8.77; Al -2.01 -3.12 -8.77; Al 1.98 3.21 8.75; Al -0.01 -5.01 8.11; Al -2.01 3.21 8.75; Al 1.98 3.20 -8.77; Al -2.01 3.20 -8.77; Al -0.01 -5.02 -8.13; Al 5.98 -0.59 7.49; Al -6.01 -0.59 7.49; Al 5.98 -0.60 -7.50; Al -6.00 -0.60 -7.50; Al 1.98 0.67 10.02; Al -2.01 0.67 10.02; Al 1.98 0.67 -10.04; Al 3.98 -1.22 9.38; Al -2.01 0.67 -10.04; Al -4.01 -1.22 9.38; Al 3.98 -1.22 -9.39; Al -4.01 -1.22 -9.39; Al -0.02 5.10 9.38; Al -0.02 5.10 -9.40; Al -0.02 2.55 10.60; Al -0.02 2.55 -10.62; Al -0.02 -3.76 10.60; Al -0.02 -3.77 -10.62; Al 1.98 -1.83 11.28; Al -2.02 -1.83 11.28; Al 3.98 2.56 10.60; Al 1.98 -1.83 -11.30; Al -4.01 2.56 10.60; Al 3.98 2.55 -10.62; Al -2.02 -1.83 -11.30; Al -4.01 2.55 -10.62; Al 5.97 0.67 10.03; Al 5.97 0.67 -10.04; Al -6.01 0.67 10.03; Al -6.01 0.67 -10.04; Al -0.02 0.03 11.94; Al -0.02 0.03 -11.96; Al 1.98 4.49 11.28; Al -2.02 4.49 11.28; Al 1.98 4.48 -11.30; Al -2.02 4.48 -11.30; Al 3.97 0.03 11.94; Al -4.01 0.03 11.94; Al 3.97 0.03 -11.96; Al -4.01 0.03 -11.96; Al 1.98 1.92 12.52; Al -2.02 1.92 12.52; Al 1.98 1.92 -12.54; Al -2.02 1.92 -12.54; Al -0.02 -2.45 13.03; Al -0.02 -2.45 -13.05; Al 1.98 -4.39 12.52; Al -2.02 -4.39 12.52; Al 1.98 -4.39 -12.54; Al -2.02 -4.39 -12.54; Al -0.02 -6.28 11.95; Al -0.02 -6.28 -11.96; Al -0.02 3.87 13.03; Al -0.02 3.87 -13.05; Al 3.97 -2.45 13.03; Al -4.02 -2.45 13.03; Al 3.97 -2.45 -13.05; Al -4.02 -2.45 -13.05; Al -0.02 1.39 14.32; Al 1.98 -0.67 14.32; Al -2.02 -0.67 14.32; Al 3.97 1.39 14.32; Al -4.02 1.39 14.32; Al -0.02 -4.93 14.32; Al 5.97 -0.67 14.32; Al -6.01 -0.67 14.32"}, "notes_on_the_results": {"doubts": ["In our tests transition metals in aluminium still felt their images in cells of this size, so the values may be off by about 0.1 eV, which can be all of a weak binding."]}, "run_times": ["relaxations with the learned potential PET-MAD, which propose the guest's sites, 3 runs (176 to 256 atoms): 200 to 359 s each on 16 vCPUs (AMD EPYC).", "r²SCAN relaxation, 22 runs (175 to 257 atoms): 75 to 620 s each on 8 vCPUs (AMD EPYC, AMD EPYC 9755, Intel Xeon, Intel Xeon 6975P-C).", "r²SCAN single point, with a search for lower electronic states, in the DFT code, 7 runs (176 to 256 atoms): 163 to 597 s each on 32 vCPUs (AMD EPYC, Intel Xeon).", "r²SCAN single point, with a search for lower electronic states, in the DFT code, 5 runs (176 to 257 atoms): 28 to 41 s each on one H100.", "PBEsol stresses of the perfect crystal, for its lattice, in the DFT code (1 atoms): 4 s on 16 vCPUs (AMD EPYC).", "PBEsol single point, with a search for lower electronic states, in the DFT code, 7 runs (176 to 256 atoms): 14 to 21 s each on one H100.", "RPBE stresses of the perfect crystal, for its lattice, in the DFT code (1 atoms): 4 s on 16 vCPUs (AMD EPYC).", "RPBE single point, with a search for lower electronic states, in the DFT code, 7 runs (176 to 256 atoms): 16 to 27 s each on one H100.", "r²SCAN single point, with a search for lower electronic states, in the DFT code (176 atoms): 717 s on 16 vCPUs (Intel Xeon Platinum 8259CL).", "r²SCAN relaxation, in which at least one calculation stopped for want of memory, 5 runs: 255 to 351 s each on 8 vCPUs (AMD EPYC 9755, Intel Xeon, Intel Xeon 6975P-C).", "r²SCAN relaxation, 5 runs (176 to 177 atoms): 14 to 21 s each on one H100."]}